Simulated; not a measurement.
{"material": "I-42m Cu₂CdGeTe₄(110) on I4mm Pb₂ZrTiO₆(100) [perovskite (110)]", "family": "junctions of semiconductors and insulators", "design": {"substrate": "Pb2ZrTiO6", "film": "Cu2CdGeTe4", "fit": 1}, "method": "One abrupt interface between two stoichiometric slabs in vacuum, at 0 K, with the film strained to the substrate. Indices are on the axes of each space group's standard setting. Each crystal was relaxed beforehand in r²SCAN+rVV10 in VASP. The learned potential PET-MAD ranked its faces and endings, and with D3 chose the arrangement, and but for magnetic metals and some other magnets set the film's thinning and inner displacements and each slab's far face, which DFT holds as they are. r²SCAN+rVV10 in our DFT code (PAW, 480 eV, dipole correction) relaxed up to 6 Å on each side of the interface, and the same atoms of each slab alone, for up to three pairs of endings. The values are those of the pair with the highest work of separation less the cost of its two cuts, which is the potential's less what the bare slabs gain in DFT. That pair's bare substrate is then looked up in a table, made once beforehand, of the slabs that this library's calculations relaxed for the same cut of that face. The lowest in the same cell and on the same k-mesh is taken, unless one on another mesh, or in a smaller cell that tiles this one, is clearly lower. Any with more paired anions is passed over. The table's slab is run as it stands, in this cell and on this k-mesh, and here it's 0.27 J/m² lower than the search's own. So the work of separation, the substrate's bare levels and the dipole are that slab's. The bare film is the search's own, and may not be its lowest. The film is then joined to that slab again, as it is wherever under 0.5 J/m² of work is left. On that build the new cell ends 0.20 J/m² above the first, so the first is reported, with none of its values from that build. The field that carries the joined cell's band edges to the interface is still fitted with the search's own slab. Band edges are those of the unstrained bulk crystals in HSE06, plus any spin–orbit shift, lined up by the atoms' potentials in each slab's middle, and followed to the interface along any field there. The spin–orbit shifts of Pb₂ZrTiO₆ and Cu₂CdGeTe₄ are HSE06's own, on that build. They're how far the whole zone's edges move, against the mean potential, when the coupling is turned on.", "check_against_measurements": {"summary": "The valence offsets were compared with published measurements on 103 pairs, whatever face was measured, and the conduction offsets on 40, many of them derived from measured gaps. They were 0.91 and 0.93 eV off (root mean square). Half of the valence offsets were within 0.38 eV, but 19 missed by over 1 eV, and the worst by 3.9 eV. Sorted afterwards, those with a face that is said to be made neutral by a partly filled plane, or with a warning of a field, did no better than predicting no change, and those with a gap of over 6 eV were about 1.2 eV off. The work and the dipole are unchecked. About a fifth of the library was added after this comparison: most of its magnets, ordered alloys and semimetals, every crystal of over 24 atoms, and those with Pr, Nd or a noble gas.", "properties": {"valence offset": {"bar": "missed, with a mean error in a change of 0.92 eV, against a bar of 0.35 and 1.76 for predicting no change", "least_change_taken_as_resolved": "0.95 eV"}, "conduction offset": {"bar": "missed, with a mean error in a change of 0.70 eV, against a bar of 0.35 and 1.42 for predicting no change", "least_change_taken_as_resolved": "0.95 eV"}}}, "known_limit": "Our DFT code often warns that a k-mesh, which is shifted off Γ, lacks the crystal's symmetry. For 107 bulk crystals with that warning, the HSE06 gaps were within 0.1 eV of VASP's. Its effect on the slabs is untested.", "warnings": ["Pb₂ZrTiO₆ is a small ordered cell, which stands for a crystal whose mixed atoms are usually disordered. Its gap and band edges may differ from a random one's by a few tenths of an eV.", "Nothing tests how far the two crystals would react in time, or whether this interface could be grown. Other faces, endings or oxygen contents can give very different values."], "caution": "Some of these results are doubtful; see the notes after them.", "substrate": {"formula": "Pb2ZrTiO6", "space_group": "I4mm", "lattice_lengths_A": [5.683, 5.683, 8.287], "face": "(100)", "cells_in_the_ending": 1, "outer_planes_before_relaxing": "O₂, Pb₂ZrTiO₂ at 1.5 Å, O₄ at 2.9 Å (the cut goes through a plane of O₄, and leaves it partly filled, with O₂)", "on_the_relaxed_bare_face": "each element's outermost atom lies at a depth of 0.0 Å for Pb, 0.5 Å for O, 1.9 Å for Zr and 2.3 Å for Ti", "hse06_gap_eV": 3.11, "r2scan_rvv10_gap_without_spin_orbit_coupling_eV": 2.58, "spin_orbit_coupling_included": true, "bare_ionisation_energy_eV": 5.48, "bare_electron_affinity_eV": 2.36}, "film": {"formula": "Cu2CdGeTe4", "space_group": "I-42m", "lattice_lengths_A": [6.153, 6.153, 11.938], "face": "(110)", "cells_in_the_ending": 1, "outer_planes_before_relaxing": "CuTe, CdGeTe₂ at 2.2 Å (the cut goes through a plane of Cu₂Te₂, and leaves it partly filled, with CuTe)", "on_the_relaxed_bare_face": "each element's outermost atom lies at a depth of 0.0 Å for Te, 0.9 Å for Cu, 2.3 Å for Ge and 3.2 Å for Cd", "note": "The lattice lengths are the unstrained crystal's, and the bare levels the strained film's.", "hse06_gap_eV": 0.45, "r2scan_rvv10_gap_without_spin_orbit_coupling_eV": 0.16, "spin_orbit_coupling_included": true, "bare_ionisation_energy_eV": 5.09, "bare_electron_affinity_eV": 4.64}, "fit": "2 cells of Cu₂CdGeTe₄(110) on 2 of Pb₂ZrTiO₆(100), with [1-10] along [001], in 94.2 Å² and 236 atoms; the film is strained by −4.8% and −4.8% in the plane and +4.5% along its normal", "values": {"valence_offset_eV": 2.18, "conduction_offset_eV": -0.48, "work_of_separation_J_per_m2": 0.46, "shortest_distance_across_A": 1.88, "interface_dipole_eV": 1.8, "alignment": "straddling (type I), with the lower conduction edge in Cu₂CdGeTe₄ and the higher valence edge in Cu₂CdGeTe₄"}, "standard_errors": {}, "definitions": {"valence_offset_eV": "The film's valence edge less the substrate's.", "conduction_offset_eV": "The film's conduction edge less the substrate's.", "work_of_separation_J_per_m2": "The energy to part the interface into two relaxed slabs, with the film still strained.", "shortest_distance_across_A": "The shortest distance between an atom of the substrate and one of the film.", "interface_dipole_eV": "How far joining raises the film's levels against the substrate's, from where a common vacuum level puts them."}, "search": ["the learned potential PET-MAD, with D3's dispersion, relaxed 32 placings, and has a work of separation of 0.71 J/m² for this one, against its own bare slabs", "Pb₂ZrTiO₆ ends, before relaxing and in one cell of its face, in O₂, Pb₂ZrTiO₂ at 1.5 Å, O₄ at 2.9 Å (the cut goes through a plane of O₄, and leaves it partly filled, with O₂)", "Cu₂CdGeTe₄ ends, before relaxing and in one cell of its face, in CuTe, CdGeTe₂ at 2.2 Å (the cut goes through a plane of Cu₂Te₂, and leaves it partly filled, with CuTe)", "Pb₂ZrTiO₆'s indices are on its ordered cell's axes, and its (100) is the (110) face of its parent perovskite"], "other_endings": [], "bonding": "shortest distance across 1.88 Å (Cu–O, the film's atom first); contacts within 1.17 times their covalent radii and 0.7 Å of both atoms' shortest: Cu–O 2.1 per nm² at 1.88–1.91 Å, Cd–O 1.1 per nm² at 2.25 Å, Te–Zr 1.1 per nm² at 2.94 Å, Te–Ti 1.1 per nm² at 3.00 Å", "structure": {"cell_A": [[0.0, 8.287, 0.0], [-11.366, 0.0, 0.0], [0.0, 0.0, 61.44]], "symbols": "O O Pb Pb Zr Ti O O O O O O Pb Pb Zr Ti O O O O O O Pb Pb Zr Ti O O O O O O Pb Pb Zr Ti O O O O O O Pb Pb Zr Ti O O O O O O Pb Pb Zr Ti O O O O O O Pb Pb Zr Ti O O O O O O Pb Pb Zr Ti O O O O O O Pb Pb Zr Ti O O O O O O Pb Pb Zr Ti O O O O O O Pb Pb Zr Ti O O O O O O Pb Pb Zr Ti O O O O O O Pb Pb Zr Ti O O O O O O Pb Pb Zr Ti O O O O Cu Te Cd Ge Te Te Te Cu Cu Te Cd Ge Te Te Te Cu Cu Te Cd Ge Te Te Te Cu Cu Te Cd Ge Te Te Te Cu Cu Te Cd Ge Te Te Te Cu Cu Te Cd Ge Te Te Te Cu Cu Te Cd Ge Te Te Te Cu Cu Te Cd Ge Te Te Te Cu Cu Te Cd Ge Te Te Te Cu Cu Te Cd Ge Te Te Te Cu Cu Te Cd Ge Te Te Te Cu Cu Te Cd Ge Te Te Te Cu", "substrate_atoms": 140, "positions_from_the_learned_potential_A": [[-3.87, 6.65, 6.94], [-1.33, 2.4, 6.9], [-2.9, 0.2, 7.9], [-2.56, 4.22, 7.63], [-11.12, 6.49, 8.08], [-0.09, 2.33, 8.17], [-5.88, 4.53, 8.03], [-11.07, 0.46, 8.13], [-1.11, 2.46, 9.66], [-3.96, 2.71, 9.02], [-4.41, 6.54, 9.72], [-1.64, 6.8, 9.28], [-0.1, 4.3, 10.97], [-11.21, 0.11, 10.91], [-2.87, 2.4, 10.77], [-2.76, 6.5, 10.77], [-3.03, 0.43, 10.74], [-2.65, 4.66, 10.84], [-4.22, 6.78, 12.22], [-1.46, 6.78, 12.22], [-1.38, 2.64, 12.3], [-4.3, 2.64, 12.3], [-2.84, 0.07, 13.68], [-2.84, 4.21, 13.68], [-0.0, 6.49, 13.68], [-0.0, 2.36, 13.68], [-5.68, 4.54, 13.68], [-0.0, 0.53, 13.68], [-1.38, 2.64, 15.06], [-4.3, 2.64, 15.06], [-4.22, 6.78, 15.14], [-1.46, 6.78, 15.14], [-0.0, 4.21, 16.52], [-0.0, 0.07, 16.52], [-2.84, 2.35, 16.52], [-2.84, 6.51, 16.52], [-2.84, 0.39, 16.52], [-2.84, 4.67, 16.52], [-4.22, 6.78, 17.9], [-1.46, 6.78, 17.9], [-1.38, 2.64, 17.98], [-4.3, 2.64, 17.98], [-2.84, 0.07, 19.36], [-2.84, 4.21, 19.36], [-0.0, 6.49, 19.36], [-0.0, 2.36, 19.36], [-5.68, 4.54, 19.36], [-0.0, 0.53, 19.36], [-1.38, 2.64, 20.74], [-4.3, 2.64, 20.74], [-4.27, 6.79, 20.88], [-1.54, 6.75, 20.84], [-11.16, 4.37, 22.05], [-11.19, 0.15, 22.15], [-2.77, 2.47, 22.27], [-2.87, 6.45, 22.29], [-2.78, 0.46, 22.44], [-2.98, 4.64, 22.19], [-4.28, 6.77, 23.62], [-1.59, 6.58, 23.75], [-1.83, 2.6, 24.15], [-4.58, 2.5, 23.4], [-2.62, 0.31, 24.8], [-2.69, 3.94, 26.0], [-0.01, 6.46, 24.97], [-5.62, 2.39, 24.84], [-5.81, 4.4, 25.07], [-0.22, 0.46, 24.83], [-4.32, 2.38, 26.22], [-0.17, 6.64, 26.97], [-9.55, 6.65, 6.94], [-7.01, 2.4, 6.9], [-8.59, 0.2, 7.9], [-8.25, 4.22, 7.63], [-5.44, 6.49, 8.08], [-5.77, 2.33, 8.17], [-0.2, 4.53, 8.03], [-5.39, 0.46, 8.13], [-6.79, 2.46, 9.66], [-9.64, 2.71, 9.02], [-10.09, 6.54, 9.72], [-7.32, 6.8, 9.28], [-5.78, 4.3, 10.97], [-5.52, 0.11, 10.91], [-8.56, 2.4, 10.77], [-8.44, 6.5, 10.77], [-8.71, 0.43, 10.74], [-8.34, 4.66, 10.84], [-9.9, 6.78, 12.22], [-7.15, 6.78, 12.22], [-7.06, 2.64, 12.3], [-9.99, 2.64, 12.3], [-8.52, 0.07, 13.68], [-8.52, 4.21, 13.68], [-5.68, 6.49, 13.68], [-5.68, 2.36, 13.68], [-11.37, 4.54, 13.68], [-5.68, 0.53, 13.68], [-7.06, 2.64, 15.06], [-9.99, 2.64, 15.06], [-9.9, 6.78, 15.14], [-7.15, 6.78, 15.14], [-5.68, 4.21, 16.52], [-5.68, 0.07, 16.52], [-8.52, 2.35, 16.52], [-8.52, 6.51, 16.52], [-8.52, 0.39, 16.52], [-8.52, 4.67, 16.52], [-9.9, 6.78, 17.9], [-7.15, 6.78, 17.9], [-7.06, 2.64, 17.98], [-9.99, 2.64, 17.98], [-8.52, 0.07, 19.36], [-8.52, 4.21, 19.36], [-5.68, 6.49, 19.36], [-5.68, 2.36, 19.36], [-11.37, 4.54, 19.36], [-5.68, 0.53, 19.36], [-7.06, 2.64, 20.74], [-9.99, 2.64, 20.74], [-9.98, 6.73, 20.87], [-7.28, 6.69, 20.7], [-5.58, 4.3, 22.03], [-5.57, 0.06, 22.3], [-8.48, 2.35, 22.21], [-8.48, 6.49, 22.21], [-8.58, 0.37, 22.18], [-8.69, 4.63, 22.25], [-9.83, 6.75, 23.69], [-7.03, 6.64, 23.34], [-7.38, 2.6, 23.91], [-10.36, 2.42, 23.21], [-8.39, 0.21, 25.11], [-8.57, 4.33, 25.2], [-5.89, 6.38, 25.06], [-11.17, 2.34, 24.83], [-11.22, 4.45, 24.86], [-5.98, 0.53, 24.91], [-9.67, 2.33, 25.78], [-7.59, 6.56, 26.01], [-4.33, 4.0, 53.69], [-0.17, 6.49, 54.54], [-7.44, 6.68, 51.35], [-1.27, 6.94, 52.29], [-8.62, 0.8, 51.96], [-8.79, 4.6, 52.43], [-11.22, 6.85, 50.04], [-3.86, 0.78, 50.0], [-4.15, 4.77, 49.74], [-5.34, 6.97, 49.62], [-1.2, 6.98, 47.56], [-6.91, 6.97, 47.57], [-8.57, 5.01, 47.57], [-8.57, 0.65, 47.56], [-5.43, 6.96, 45.43], [-4.03, 4.89, 45.29], [-4.02, 0.74, 45.29], [-11.1, 6.96, 45.15], [-6.88, 6.98, 43.01], [-1.23, 6.97, 43.02], [-8.57, 0.87, 43.02], [-8.57, 4.79, 43.02], [-11.12, 6.96, 40.88], [-4.03, 0.75, 40.75], [-4.02, 4.89, 40.74], [-5.42, 6.96, 40.61], [-1.2, 6.98, 38.47], [-6.91, 6.97, 38.47], [-8.57, 5.01, 38.47], [-8.57, 0.65, 38.47], [-5.43, 6.96, 36.34], [-4.03, 4.89, 36.2], [-4.02, 0.74, 36.2], [-11.1, 6.96, 36.06], [-6.88, 6.98, 33.92], [-1.23, 6.97, 33.93], [-8.57, 0.87, 33.93], [-8.57, 4.79, 33.92], [-11.09, 6.96, 31.7], [-4.19, 0.66, 31.78], [-4.05, 4.99, 31.66], [-5.62, 6.93, 31.51], [-7.67, 2.69, 30.24], [-6.92, 6.97, 29.25], [-8.63, 5.0, 29.04], [-8.75, 0.51, 28.96], [-4.81, 7.02, 27.7], [-10.85, 4.98, 27.63], [-10.02, 8.14, 53.69], [-5.85, 2.35, 54.54], [-1.76, 2.54, 51.35], [-6.95, 2.79, 52.29], [-2.94, 4.95, 51.96], [-3.11, 0.46, 52.43], [-5.54, 2.71, 50.04], [-9.54, 4.93, 50.0], [-9.84, 0.62, 49.74], [-11.02, 2.83, 49.62], [-6.88, 2.83, 47.56], [-1.23, 2.83, 47.57], [-2.89, 0.87, 47.57], [-2.88, 4.79, 47.56], [-11.12, 2.82, 45.43], [-9.71, 0.75, 45.29], [-9.71, 4.89, 45.29], [-5.42, 2.82, 45.15], [-1.2, 2.83, 43.01], [-6.91, 2.83, 43.02], [-2.89, 5.01, 43.02], [-2.88, 0.65, 43.02], [-5.43, 2.82, 40.88], [-9.71, 4.89, 40.75], [-9.71, 0.74, 40.74], [-11.1, 2.82, 40.61], [-6.88, 2.83, 38.47], [-1.23, 2.83, 38.47], [-2.89, 0.87, 38.47], [-2.88, 4.79, 38.47], [-11.12, 2.82, 36.34], [-9.71, 0.75, 36.2], [-9.71, 4.89, 36.2], [-5.42, 2.82, 36.06], [-1.2, 2.83, 33.92], [-6.91, 2.83, 33.93], [-2.89, 5.01, 33.93], [-2.88, 0.65, 33.92], [-5.42, 2.84, 31.81], [-9.54, 4.93, 31.5], [-9.55, 0.7, 31.47], [-10.95, 2.83, 31.71], [-1.0, 6.96, 29.03], [-1.41, 2.93, 29.9], [-2.77, 0.79, 29.72], [-2.97, 4.88, 29.37], [-0.06, 2.59, 27.78], [-4.06, 1.19, 27.65]], "relaxed_positions_A": [[-3.87, 6.65, 6.94], [-1.33, 2.4, 6.9], [-2.9, 0.2, 7.9], [-2.56, 4.22, 7.63], [-11.12, 6.49, 8.08], [-0.09, 2.33, 8.17], [-5.88, 4.53, 8.03], [-11.07, 0.46, 8.13], [-1.11, 2.46, 9.66], [-3.96, 2.71, 9.02], [-4.41, 6.54, 9.72], [-1.64, 6.8, 9.28], [-0.1, 4.3, 10.97], [-11.21, 0.11, 10.91], [-2.87, 2.4, 10.77], [-2.76, 6.5, 10.77], [-3.03, 0.43, 10.74], [-2.65, 4.66, 10.84], [-4.22, 6.78, 12.22], [-1.46, 6.78, 12.22], [-1.38, 2.64, 12.3], [-4.3, 2.64, 12.3], [-2.84, 0.07, 13.68], [-2.84, 4.21, 13.68], [0.0, 6.49, 13.68], [0.0, 2.36, 13.68], [-5.68, 4.54, 13.68], [0.0, 0.53, 13.68], [-1.38, 2.64, 15.06], [-4.3, 2.64, 15.06], [-4.22, 6.78, 15.14], [-1.46, 6.78, 15.14], [0.0, 4.21, 16.52], [0.0, 0.07, 16.52], [-2.84, 2.35, 16.52], [-2.84, 6.51, 16.52], [-2.84, 0.39, 16.52], [-2.84, 4.67, 16.52], [-4.22, 6.78, 17.9], [-1.46, 6.78, 17.9], [-1.38, 2.64, 17.98], [-4.3, 2.64, 17.98], [-2.84, 0.07, 19.36], [-2.84, 4.21, 19.36], [0.0, 6.49, 19.36], [0.0, 2.36, 19.36], [-5.68, 4.54, 19.36], [0.0, 0.53, 19.36], [-1.38, 2.64, 20.74], [-4.3, 2.64, 20.74], [-4.26, 6.79, 20.87], [-1.54, 6.77, 20.83], [-11.17, 4.38, 22.07], [-11.26, 0.14, 22.16], [-2.79, 2.47, 22.26], [-2.88, 6.47, 22.29], [-2.77, 0.46, 22.43], [-2.98, 4.65, 22.17], [-4.28, 6.77, 23.6], [-1.57, 6.59, 23.71], [-1.86, 2.58, 24.16], [-4.61, 2.51, 23.37], [-2.64, 0.33, 24.82], [-2.61, 3.95, 25.98], [-0.01, 6.46, 24.96], [-5.61, 2.4, 24.84], [-5.85, 4.39, 25.1], [-0.23, 0.45, 24.82], [-4.27, 2.38, 26.15], [-0.17, 6.58, 26.95], [-9.55, 6.65, 6.94], [-7.01, 2.4, 6.9], [-8.59, 0.2, 7.9], [-8.25, 4.22, 7.63], [-5.44, 6.49, 8.08], [-5.77, 2.33, 8.17], [-0.2, 4.53, 8.03], [-5.39, 0.46, 8.13], [-6.79, 2.46, 9.66], [-9.64, 2.71, 9.02], [-10.09, 6.54, 9.72], [-7.32, 6.8, 9.28], [-5.78, 4.3, 10.97], [-5.52, 0.11, 10.91], [-8.56, 2.4, 10.77], [-8.44, 6.5, 10.77], [-8.71, 0.43, 10.74], [-8.34, 4.66, 10.84], [-9.9, 6.78, 12.22], [-7.15, 6.78, 12.22], [-7.06, 2.64, 12.3], [-9.99, 2.64, 12.3], [-8.52, 0.07, 13.68], [-8.52, 4.21, 13.68], [-5.68, 6.49, 13.68], [-5.68, 2.36, 13.68], [-11.37, 4.54, 13.68], [-5.68, 0.53, 13.68], [-7.06, 2.64, 15.06], [-9.99, 2.64, 15.06], [-9.9, 6.78, 15.14], [-7.15, 6.78, 15.14], [-5.68, 4.21, 16.52], [-5.68, 0.07, 16.52], [-8.52, 2.35, 16.52], [-8.52, 6.51, 16.52], [-8.52, 0.39, 16.52], [-8.52, 4.67, 16.52], [-9.9, 6.78, 17.9], [-7.15, 6.78, 17.9], [-7.06, 2.64, 17.98], [-9.99, 2.64, 17.98], [-8.52, 0.07, 19.36], [-8.52, 4.21, 19.36], [-5.68, 6.49, 19.36], [-5.68, 2.36, 19.36], [-11.37, 4.54, 19.36], [-5.68, 0.53, 19.36], [-7.06, 2.64, 20.74], [-9.99, 2.64, 20.74], [-9.97, 6.74, 20.86], [-7.28, 6.68, 20.69], [-5.59, 4.33, 22.04], [-5.6, 0.07, 22.31], [-8.49, 2.34, 22.21], [-8.49, 6.5, 22.21], [-8.54, 0.36, 22.21], [-8.7, 4.63, 22.25], [-9.82, 6.73, 23.69], [-7.01, 6.63, 23.33], [-7.41, 2.61, 23.92], [-10.4, 2.39, 23.18], [-8.38, 0.23, 25.09], [-8.54, 4.35, 25.2], [-5.87, 6.39, 25.06], [-11.18, 2.34, 24.81], [-11.26, 4.43, 24.81], [-5.98, 0.55, 24.88], [-9.68, 2.34, 25.75], [-7.56, 6.58, 26.01], [-4.31, 4.01, 53.71], [-0.15, 6.51, 54.56], [-7.42, 6.7, 51.37], [-1.25, 6.95, 52.31], [-8.6, 0.82, 51.98], [-8.77, 4.62, 52.46], [-11.2, 6.87, 50.07], [-3.84, 0.8, 50.02], [-4.13, 4.78, 49.76], [-5.32, 6.99, 49.65], [-1.17, 6.99, 47.58], [-6.89, 6.99, 47.59], [-8.55, 5.03, 47.59], [-8.54, 0.66, 47.59], [-5.41, 6.98, 45.45], [-4.0, 4.91, 45.32], [-4.0, 0.76, 45.31], [-11.08, 6.98, 45.18], [-6.86, 6.99, 43.04], [-1.21, 6.99, 43.04], [-8.55, 0.89, 43.04], [-8.54, 4.81, 43.04], [-11.09, 6.98, 40.91], [-4.0, 0.77, 40.77], [-4.0, 4.9, 40.77], [-5.4, 6.98, 40.63], [-1.17, 6.99, 38.49], [-6.89, 6.99, 38.5], [-8.55, 5.03, 38.5], [-8.54, 0.66, 38.5], [-5.41, 6.98, 36.36], [-4.0, 4.91, 36.23], [-4.0, 0.76, 36.22], [-11.08, 6.98, 36.08], [-6.86, 6.99, 33.94], [-1.21, 6.99, 33.95], [-8.55, 0.89, 33.95], [-8.54, 4.81, 33.95], [-11.07, 6.97, 31.7], [-4.13, 0.7, 31.79], [-4.06, 5.03, 31.7], [-5.59, 7.0, 31.54], [-7.7, 2.6, 30.33], [-6.88, 7.0, 29.28], [-8.53, 4.96, 29.1], [-8.78, 0.48, 28.97], [-4.79, 7.11, 27.7], [-10.65, 5.09, 27.75], [-10.0, 8.16, 53.71], [-5.83, 2.36, 54.56], [-1.74, 2.55, 51.37], [-6.93, 2.81, 52.31], [-2.92, 4.96, 51.98], [-3.09, 0.48, 52.46], [-5.52, 2.72, 50.07], [-9.52, 4.94, 50.02], [-9.82, 0.64, 49.76], [-11.0, 2.85, 49.65], [-6.86, 2.85, 47.58], [-1.21, 2.85, 47.59], [-2.87, 0.89, 47.59], [-2.86, 4.81, 47.59], [-11.09, 2.83, 45.45], [-9.69, 0.77, 45.32], [-9.68, 4.9, 45.31], [-5.4, 2.83, 45.18], [-1.17, 2.85, 43.04], [-6.89, 2.85, 43.04], [-2.87, 5.03, 43.04], [-2.86, 0.66, 43.04], [-5.41, 2.83, 40.91], [-9.69, 4.91, 40.77], [-9.68, 0.76, 40.77], [-11.08, 2.83, 40.63], [-6.86, 2.85, 38.49], [-1.21, 2.85, 38.5], [-2.87, 0.89, 38.5], [-2.86, 4.81, 38.5], [-11.09, 2.83, 36.36], [-9.69, 0.77, 36.23], [-9.68, 4.9, 36.22], [-5.4, 2.83, 36.08], [-1.17, 2.85, 33.94], [-6.89, 2.85, 33.95], [-2.87, 5.03, 33.95], [-2.86, 0.66, 33.95], [-5.4, 2.87, 31.82], [-9.52, 4.95, 31.53], [-9.55, 0.71, 31.51], [-10.92, 2.85, 31.72], [-0.98, 6.98, 29.01], [-1.38, 3.0, 29.92], [-2.73, 0.84, 29.71], [-2.97, 4.93, 29.41], [-0.05, 2.71, 27.79], [-4.0, 1.29, 27.66]], "largest_force_eV_per_A": 0.013}, "notes_on_the_results": {"warnings": ["Pb₂ZrTiO₆'s bare levels, and so the dipole, are those of its partly filled plane, and may be far from a real surface's. So may the line-up, where the crystals hardly bond.", "Cu₂CdGeTe₄'s bare levels, and so the dipole, are those of its partly filled plane, and may be far from a real surface's. So may the line-up, where the crystals hardly bond.", "The joined cell has rearranged, moving an atom of O in Pb₂ZrTiO₆ by 1.4 Å and an atom of Cd in Cu₂CdGeTe₄ by 1.3 Å, and another search could end elsewhere.", "Alone, the slab of Pb₂ZrTiO₆ has rearranged, moving an atom of O by 2.9 Å. Its bare levels are that slab's, and the work is measured against it.", "The comparison with measurements had each search's own bare slabs and joined cell, so it doesn't test a work that is found this way.", "The comparison with measurements had no search of the whole zone, and took every spin–orbit shift from r²SCAN, so it doesn't test how the edges of Pb₂ZrTiO₆ and Cu₂CdGeTe₄ are found here."]}, "run_times": ["structure search with the learned potential PET-MAD and D3 (236 atoms): 672 s on 16 vCPUs (AMD EPYC).", "r²SCAN+rVV10 potentials and edges of a bulk crystal in our DFT code, 2 runs (8 to 10 atoms): 7 s each on 16 vCPUs (AMD EPYC).", "HSE06 band edges of a bulk crystal in our DFT code, 2 runs (8 to 10 atoms): 37 to 39 s each on 16 vCPUs (AMD EPYC, Intel Xeon).", "r²SCAN+rVV10 relaxation of a slab in our DFT code, 3 runs (96 to 236 atoms): 128 to 2,638 s each on 16 vCPUs (Intel Xeon).", "r²SCAN+rVV10 single point of a slab in our DFT code (236 atoms): 359 s on 60 vCPUs (Intel Xeon).", "r²SCAN+rVV10 single point of a slab in our DFT code, 2 runs (96 to 140 atoms): 106 to 394 s each on 16 vCPUs (Intel Xeon).", "r²SCAN+rVV10 single point of the table's slab in our DFT code (140 atoms): 216 s on 16 vCPUs (Intel Xeon).", "r²SCAN+rVV10 single point of a slab in our DFT code, 2 runs (236 atoms): 1,140 to 1,871 s each on 32 vCPUs (Intel Xeon).", "r²SCAN+rVV10 single point of a slab in our DFT code, 2 runs (96 to 140 atoms): 82 to 141 s each on 16 vCPUs (AMD EPYC, Intel Xeon).", "potentials and band edges of a bulk crystal in our DFT code, in r²SCAN+rVV10, 2 runs (8 to 10 atoms): 8 to 16 s each on 16 vCPUs (Intel Xeon).", "search of a film's placings with the learned potential PET-MAD and D3 (236 atoms): 127 s on 16 vCPUs (Intel Xeon).", "r²SCAN+rVV10 relaxation of a slab in our DFT code (236 atoms): 2,062 s on 32 vCPUs (Intel Xeon).", "HSE06 band edges of Pb₂ZrTiO₆, at listed points and over the zone, in our DFT code (10 atoms): 21 s on 16 vCPUs (AMD EPYC).", "HSE06 band edges of Pb₂ZrTiO₆ over the zone, without and with spin–orbit coupling, each started from r²SCAN, in our DFT code (10 atoms): 351 s on 16 vCPUs (Intel Xeon).", "HSE06 band edges of Cu₂CdGeTe₄, at listed points and over the zone, in our DFT code (8 atoms): 32 s on 16 vCPUs (AMD EPYC).", "HSE06 band edges of Cu₂CdGeTe₄ over the zone, without and with spin–orbit coupling, each started from r²SCAN, in our DFT code (8 atoms): 765 s on 16 vCPUs (Intel Xeon)."]}